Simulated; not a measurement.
{"formula": "FeRu4Ga3", "space_group": "I4/mmm", "property": "plasma frequency and Fermi velocity", "method": {"name": "r²SCAN", "program": "The DFT code and BoltzTraP2 26.3.1", "known_error": "In our tests on 28 metals, its plasma frequencies missed the measured ones by 13% in the median and were mostly too high, most of all in the magnets Fe and FeSn, at 1.7 and 2.6 times the measured."}, "notes": ["BoltzTraP2 interpolated the bands from 5930 irreducible k-points. The sums over the Fermi surface are at 300 K, without spin–orbit coupling, averaged over magnetic domains. The plasma frequency is Drude's, unscreened. All electrons are taken to have one mean free path λ, which isn't calculated. Correlations that make electrons heavier are left out.", "These are the figures of the magnetic order that is given, and can change much with that order.", "The remaining notes are on the crystal's structure and ground state.", "r²SCAN can give a metal moments that are too large, or that the real one lacks, and can choose the wrong order."], "values": {"plasma_frequency_eV": 3.59, "rms_fermi_velocity_1e5_m_per_s": 3.11, "resistivity_times_mean_free_path_1e-16_ohm_m2": 13.4, "lowest_plasma_frequency_eV": 3.4, "highest_plasma_frequency_eV": 3.68, "resistivity_times_mean_free_path_along_best_axis_1e-16_ohm_m2": 12.6, "resistivity_times_mean_free_path_along_worst_axis_1e-16_ohm_m2": 15.1}, "structure": {"cell": {"a": 4.218, "c": 11.968}, "sites": [["Fe", "2a", 0, 0, 0], ["Ru", "8g", 0, 0.5, 0.1239], ["Ga", "2b", 0, 0, 0.5], ["Ga", "4e", 0, 0, 0.2494]], "relaxed_in": "r²SCAN", "starting_structure": "a guess, made by putting other elements into another crystal's structure, and relaxing or resizing it with learned potentials"}, "ground_state": {"method": "r²SCAN", "program": "dft", "energy_above_hull_meV_per_atom": 0, "magnetic_order": "antiferromagnetic"}, "notes_on_the_results": {"notes": ["The plasma frequency is 3.68 eV in the ab plane and 3.40 along c, with a root mean square of 3.59. On their own k-mesh, these sums have 0.68 states per eV and atom at the Fermi level.", "The resistivity times λ is 12.6 × 10⁻¹⁶ Ω m² in the ab plane and 15.1 along c, with a harmonic mean of 13.4."]}, "run_times": {"this_property": ["r²SCAN single point with band energies, 26 runs (16 atoms, 480 k-points, spin-polarised): from 38 s (bands at 456 k-points) to 85 s (bands at 320 k-points) on 16 vCPUs (AMD EPYC), summing to 27 min.", "BoltzTraP2, band interpolation and Boltzmann transport, 4 runs (16 atoms, 24 bands): from 7 s (109 irreducible k-points) to 26 s (2,018 irreducible k-points) on 4 vCPUs (AMD EPYC), summing to 52 s.", "BoltzTraP2, band interpolation and Boltzmann transport (16 atoms, 24 bands, 5,930 irreducible k-points): 2.2 min on 32 vCPUs (AMD EPYC).", "Together these used 8.5 vCPU-hours."]}}